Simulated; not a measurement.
{"reaction": "Ru(Me-amd)2(CO)2 + SiH(CH3)3 → RuH(Me-amd)(CO)2 + Si(CH3)3(N(C(CH3)(NCH3))(CH3))", "what": "Exchange of ligands in the gas: Me-amd on Ru changes places with H on the Si of SiH(CH3)3.", "abbreviations": {"Me-amd": "N,N'-dimethylacetamidinate, C4H9N2"}, "about": "One reaction of two uncharged molecules in the gas. The first is a precursor for atomic layer or chemical vapour deposition, a fragment of one or the product of its earlier exchanges, and the other a co-reactant, etchant, by-product or radical that it may meet. Such reactions run where doses overlap, and are only analogues of those on a surface. The reaction was listed by rule, so the same pair may react faster in another way, and its molecules may never have been made. Each is taken as a monomer, though some, such as BH3 and many of Al's, dimerise. Formulas show which atoms are joined, and no multiple bonds.", "method": {"program": "PySCF 2.15.1, in Gaussian basis sets with density fitting. Elements beyond Kr have scalar-relativistic core potentials, and lighter ones no relativity.", "search": "The learned potential OrbMol-v2 searched each molecule's shapes, conformers and spins. It sought the path from random guesses with the bonds half made, and by drawing the free molecules together, and followed each saddle down on both sides. Isomers of one complex are taken to interconvert freely.", "structures": "The lowest few forms of each molecule and the lowest path's saddles were relaxed in ωB97X-D3(BJ), in def2-TZVP with def2-SVP on C and H. So were that path's intermediates, and the reactants' complex and the deepest one where the potential binds them by over 34 kJ/mol, in one whole spin. That functional also gave the harmonic vibrations (by finite differences), the dipoles, the Mayer bond orders and the Hirshfeld charges, whose free atoms are spherical, spin-restricted Hartree–Fock ones. A structure that is marked as repeated is ωB97X-V's instead, as are its vibrations.", "energies": "Single points on those structures in def2-TZVPD, with no counterpoise correction. ωB97M-V is the main method, and each molecule has the spin that is lowest in it. Open shells are unrestricted, and so is a singlet saddle, pair's complex or molecule with a partly filled d shell, where ωB97X-D3(BJ) finds that lower. Those states were tested for stability only in that functional, from which the others start. The d⁰ molecules of Cr, Ru and Os were tested too, unless a doubt says otherwise, but are taken as open shells only where all four functionals prefer that by 8 kJ/mol or more, since exact exchange favours it. Other singlet molecules are restricted and untested. r²SCAN has no exact exchange, and usually puts barriers too low. Spin–orbit coupling is left out, but for the levels of free O, OH and halogen atoms, which are from separate first-order PBE0 runs in our DFT code.", "thermal_terms": "Ideal gases at 1 bar, of rigid rotors with unscaled harmonic vibrations, each in one conformer. The entropy of modes under about 100 cm⁻¹ is damped by Grimme's formula. All the methods share these terms.", "rates": "Transition-state theory from the free reactants over each saddle, with Eckart's tunnelling. That is in series with their meeting, as hard spheres 5 Å across, and with the products' parting, by detailed balance with such a meeting (or for a single product, with its falling apart at kT/h). They're forward rates, in the limit of high pressure, with any complex in a steady state. An error of 10 kJ/mol changes one eightfold at 300 °C. The shared entropies' error can be tenfold too, and isn't in the spread."}, "known_errors": ["Against measurements on small molecules, ωB97M-V missed three of our five marks. Its reaction enthalpies are off by 7 kJ/mol on average (8%) in 27 cases with no transition metal, which passed, and by 20 (24%) in 14 with one, which missed. Its 16 rates of abstraction are off threefold on average, which passed. Its 12 other rates are off twentyfold, and their changes between like cases by 106%, which missed. The worst are its only two of transition metals: Ti(NMe2)4 with NH3 is ten million times too slow, for no known reason, and Fe(CO)4 with H2, which changes spin, 20,000 times too fast. Its 20 activation energies are off by 7 kJ/mol (42%), which missed. In that order CCSD(T), which lacks that Ti case, is off by 6%, 16%, elevenfold, eightfold and 21%. Four more cases have no calculated rate. Nearly all the rates are of silanes and germanes, and none is of Mo, W, Ru, Rh or Ir, nor of an exchange between centres, a silylation, an addition to an oxo or a transfer of O.", "In 47 random cases with a rate, most of them small, a separate search from other random starts gave one over ten times higher in 1 (2%), by 300,000 times, and over ten times lower in 2.", "DFT refines only the potential's lowest saddle for a stage, unless that fails. "], "molecules": {"Ru(Me-amd)2(CO)2": {"spin": "singlet", "reacting_bonds": ["Ru–N 2.09 Å, order 0.52; summed over that group's 2 donor atoms, 1.02"], "charges_e": ["Ru +0.42"], "dipole_D": 4.55, "symmetry_number": 2}, "SiH(CH3)3": {"spin": "singlet", "reacting_bonds": ["Si–H 1.49 Å, order 0.94"], "charges_e": ["Si +0.36"], "dipole_D": 0.64, "symmetry_number": 3}, "RuH(Me-amd)(CO)2": {"repeated": "So it was repeated in ωB97X-V, which gave any structure and vibrations here. ", "spin": "singlet", "reacting_bonds": ["Ru–H 1.54 Å, order 0.95"], "charges_e": ["Ru +0.34"], "dipole_D": 4.01, "symmetry_number": 1}, "Si(CH3)3(N(C(CH3)(NCH3))(CH3))": {"spin": "singlet", "reacting_bonds": ["Si–N 1.78 Å, order 0.93; summed over that group's 2 donor atoms, 1.06"], "charges_e": ["Si +0.42"], "dipole_D": 2.27, "symmetry_number": 1}}, "reaction_enthalpy_at_298_K_kJ_mol": {"ωB97M-V": 7.4, "PW6B95-D3(BJ)": 12.3, "PBE0-D3(BJ)": 11.7, "r²SCAN-D4": 15.5, "range": "8.1 kJ/mol, 69% of their mean size", "signs": "agree"}, "of_which_zero_point_kJ_mol": 1.2, "reaction_entropy_at_298_K_J_mol_K": 19.1, "ωB97M-V_reaction_free_energy_at_1_bar_kJ_mol": {"100 °C": -0.2, "200 °C": -2.7, "300 °C": -5.4, "400 °C": -8.2}, "paths": [{"whole_spin": "singlet", "tries": 232, "path": "The lowest found. A lower one may exist.", "stages": [{"saddle_between": "the reactants' complex and the products' complex, by descents on the potential, whose saddle is like this one", "imaginary_mode_cm-1": "41i", "enthalpy_over_the_free_reactants_at_298_K_kJ_mol": {"ωB97M-V": 73.8, "PW6B95-D3(BJ)": 83.2, "PBE0-D3(BJ)": 80.4, "r²SCAN-D4": 83.6, "range": "9.8 kJ/mol, 12% of their mean size", "signs": "agree"}, "of_which_zero_point_kJ_mol": 14.4, "entropy_at_298_K_J_mol_K": -245.6, "parting": ["Ru–N 2.10 Å, order 0.46; summed over that group's 2 donor atoms, 0.85", "Si–H 1.80 Å, order 0.33"], "forming": ["Ru–H 1.62 Å, order 0.56", "Si–N 2.04 Å, order 0.51"], "other_bonds_between_the_two": ["Ru–Si 2.67 Å, order 0.32"], "charge_on_the_first_reactants_atoms_e": 0.05, "structure_Å": "Ru 0.00 0.00 0.00; C -2.09 2.06 1.54; H -1.42 2.91 1.31; H -2.94 2.08 0.84; H -2.46 2.18 2.57; N -1.36 0.83 1.37; C -1.74 -0.31 1.83; C -2.89 -0.57 2.75; H -2.54 -0.49 3.79; H -3.29 -1.58 2.59; H -3.69 0.15 2.59; N -0.85 -1.32 1.43; C -1.42 -2.62 1.10; H -2.32 -2.46 0.49; H -0.70 -3.19 0.51; H -1.66 -3.21 2.00; C -4.82 -0.68 -0.05; H -5.33 0.31 -0.10; H -5.31 -1.33 -0.79; H -5.06 -1.09 0.94; N -3.38 -0.60 -0.19; C -2.86 -0.25 -1.33; C -3.75 0.11 -2.52; H -4.76 0.39 -2.19; H -3.34 0.95 -3.10; H -3.85 -0.75 -3.21; N -1.52 -0.22 -1.52; C -1.05 0.02 -2.87; H -1.61 -0.54 -3.63; H -1.08 1.09 -3.17; H 0.00 -0.30 -2.97; C 0.72 1.51 -0.87; O 1.17 2.46 -1.33; C 1.15 -1.15 -0.93; O 1.84 -1.89 -1.47; C 1.30 -3.02 2.17; H 2.20 -3.21 2.78; H 1.51 -3.42 1.17; H 0.47 -3.59 2.61; Si 1.05 -1.15 2.16; H 1.00 0.38 1.21; C 0.55 -0.49 3.85; H -0.26 -1.09 4.29; H 1.42 -0.53 4.52; H 0.22 0.56 3.79; C 2.90 -0.66 2.01; H 3.50 -1.17 2.78; H 3.04 0.43 2.12; H 3.31 -0.95 1.03"}], "lowest_complexes_found": [{"what": "the products' complex", "enthalpy_over_the_free_reactants_at_298_K_kJ_mol": {"ωB97M-V": -72.0, "PW6B95-D3(BJ)": -60.1, "PBE0-D3(BJ)": -60.8, "r²SCAN-D4": -60.1, "range": "11.9 kJ/mol, 19% of their mean size", "signs": "agree"}, "entropy_at_298_K_J_mol_K": -205.3, "parting": ["Ru–N 2.18 Å, order 0.32", "Si–H 2.87 Å, order 0.02"], "forming": ["Ru–H 1.58 Å, order 0.86", "Si–N 1.77 Å, order 0.92"], "charge_on_the_first_reactants_atoms_e": -0.04}]}], "rates": {"°C": [100, 200, 300, 400], "log10_rate_constant_cm3_per_molecule_and_s": {"ωB97M-V": [-29.4, -26.8, -25.1, -23.8], "PW6B95-D3(BJ)": [-30.7, -27.9, -26.0, -24.6], "PBE0-D3(BJ)": [-30.3, -27.6, -25.7, -24.4], "r²SCAN-D4": [-30.8, -27.9, -26.0, -24.6], "range": [1.4, 1.1, 0.9, 0.8]}, "ωB97M-V_log10_chance_per_collision": [-19.9, -17.3, -15.7, -14.4], "ωB97M-V_limited_at_300_°C_by": "a saddle", "ωB97M-V_tunnelling_factor_at_the_highest_saddle": [1.0, 1.0, 1.0, 1.0]}, "doubts": ["Some of these results are doubtful; see the notes after them."], "notes_on_the_results": {"doubts": ["On the potential the singlet saddle's descent towards the reactants stops in a strained form, about 60 kJ/mol over them. The way between the two wasn't sought, so the barrier may be higher."]}, "run_times": ["search over shapes, conformers and spins, with the learned potential OrbMol-v2, 2 runs (28 to 35 atoms): 199 to 506 s each on 16 vCPUs (AMD EPYC).", "ωB97X-D3(BJ) relaxations and vibrations, and single points in four functionals, in PySCF (35 atoms): 7,007 s on 32 vCPUs (AMD EPYC).", "search over shapes, conformers and spins, with the learned potential OrbMol-v2, 2 runs (14 to 21 atoms): 17 to 134 s each on 4 vCPUs (AMD EPYC, Intel Xeon).", "ωB97X-D3(BJ) relaxations and vibrations, and single points in four functionals, in PySCF (14 atoms): 213 s on 4 vCPUs (AMD EPYC).", "ωB97X-D3(BJ) relaxations and vibrations, and single points in four functionals, in PySCF (21 atoms): 1,867 s on 16 vCPUs (AMD EPYC).", "ωB97X-D3(BJ) relaxations and vibrations, and single points in four functionals, in PySCF (28 atoms): 2,806 s on 8 vCPUs (Intel Xeon).", "search for a reaction's path, with the learned potential OrbMol-v2 (49 atoms): 8,947 s on 16 vCPUs (AMD EPYC).", "ωB97X-D3(BJ) saddle search and vibrations, and single points in four functionals, in PySCF (49 atoms): 25,456 s on 32 vCPUs (AMD EPYC).", "ωB97X-D3(BJ) relaxation of a complex, its vibrations, and single points in four functionals, in PySCF (49 atoms): 28,681 s on 32 vCPUs (AMD EPYC).", "search for a reaction's path, with the learned potential OrbMol-v2 (49 atoms): 3,079 s on 32 vCPUs (Intel Xeon).", "ωB97X-V relaxations and vibrations, and single points in four functionals, in PySCF (21 atoms): 2,650 s on 32 vCPUs (AMD EPYC)."]}